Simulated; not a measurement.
{"material": "I4/m Zr₅Te₄(110) on P6₃mc AlN(10-10)", "family": "metals on semiconductors and insulators", "design": {"substrate": "AlN", "film": "Zr5Te4", "fit": 1}, "method": "One abrupt interface between two stoichiometric slabs in vacuum, at 0 K, with the film strained to the substrate. Indices are on the axes of each space group's standard setting. Each crystal was relaxed beforehand in r²SCAN+rVV10 in VASP. The learned potential PET-MAD ranked its faces and endings, and with D3 chose the arrangement, and but for magnetic metals and some other magnets set the film's thinning and inner displacements and each slab's far face, which DFT holds as they are. r²SCAN+rVV10 in our DFT code (PAW, 480 eV, dipole correction) relaxed up to 6 Å on each side of the interface, and the same atoms of each slab alone, for up to three pairs of endings. The values are those of the pair with the highest work of separation less the cost of its two cuts, which is the potential's less what the bare slabs gain in DFT. Band edges are those of the unstrained bulk crystals in HSE06, plus any spin–orbit shift from r²SCAN in VASP, lined up by the atoms' potentials in each slab's middle, and followed to the interface along any field there.", "check_against_measurements": {"summary": "The barriers were compared with published measurements on 249 pairs, whatever face was measured and with a pair's two barriers related by its measured gap, and were 0.45 eV off for electrons and 0.53 for holes (root mean square), with the largest misses on wide gaps. Their differences between two substrates under one metal beat predicting none, though for electrons only narrowly without the gaps of over 5 eV, but those between two metals on one substrate didn't: they were 0.44 eV off against 0.38, though 70% of those measured at 0.2 eV or more had the right sign. The works were compared with those of 62 pairs, mostly from liquid drops on ceramics or glass and then raised by 28% (the median by which the solid metals' calculated surface energies exceed their liquids' measured surface tensions), and were 0.76 J/m² too high on average, most of all on nitrides, SiC and diamond, and their differences were worse than predicting none (1.04 against 0.54 J/m²). The dipole is unchecked. Where two metals' barriers were calculated to differ by 0.65 eV or more, the measured difference was typically a third of that, so a ranking of metals is the calculation's, and may not hold in real contacts. The 25 electron barriers that were calculated at 0.6 eV or less, with 1.5 eV or more for holes, were 0.5 eV too low on average. About a fifth of the library was added after this comparison: most of its magnets, ordered alloys and semimetals, every crystal of over 24 atoms, and those with Pr, Nd or a noble gas. Eleven electron barriers with those metals, seven of them Cr's, were then 0.77 eV off, or 0.43 without Cr on BN, which was 2.2 eV too low. Three more were stopped unfinished.", "properties": {"electron barrier": {"bar": "missed, with an error in a change of substrate of 0.63 eV, against a bar of 0.40 and 1.31 for predicting no change", "least_change_taken_as_resolved": "0.65 eV"}, "hole barrier": {"bar": "missed, with an error in a change of substrate of 0.80 eV, against a bar of 0.40 and 1.71 for predicting no change", "least_change_taken_as_resolved": "0.8 eV"}}, "failed": {"a barrier's change between two metals on one substrate": "an error of 0.44 eV, against a bar of 0.40 and 0.38 for predicting no change", "work of separation": "an error in a change of 1.04 J/m², against a bar of 0.45 and 0.54 for predicting no change"}}, "known_limit": "Against measurements of liquid metals on crystals with a gap, this method's works of separation did worse than predicting no change. They are those of ideal, clean faces, and can be many times the measured ones, above all on diamond, SiC and nitrides.", "warnings": ["Nothing tests how far the two crystals would react in time, or whether this interface could be grown. Other faces, endings or oxygen contents can give very different values."], "substrate": {"formula": "AlN", "space_group": "P6_3mc", "lattice_lengths_A": [3.102, 3.102, 4.972], "face": "(10-10)", "cells_in_the_ending": 1, "outer_planes_before_relaxing": "AlN, AlN at 0.9 Å, AlN at 2.7 Å", "on_the_relaxed_bare_face": "each element's outermost atom lies at a depth of 0.0 Å for N and 0.2 Å for Al", "hse06_gap_eV": 5.64, "r2scan_rvv10_gap_without_spin_orbit_coupling_eV": 4.88, "spin_orbit_coupling_included": false, "bare_ionisation_energy_eV": 6.85, "bare_electron_affinity_eV": 1.21}, "film": {"formula": "Zr5Te4", "space_group": "I4/m", "lattice_lengths_A": [10.804, 10.804, 3.87], "face": "(110)", "cells_in_the_ending": 1, "outer_planes_before_relaxing": "ZrTe, Te at 0.8 Å, Zr at 2.1 Å, Zr at 2.5 Å", "on_the_relaxed_bare_face": "each element's outermost atom lies at a depth of 0.0 Å for Te and 0.4 Å for Zr", "note": "The lattice lengths are the unstrained crystal's, and the bare levels the strained film's.", "bare_work_function_eV": 3.67}, "fit": "2 cells of Zr₅Te₄(110) on 4 of AlN(10-10), with [1-11] along [2-42-3], in 61.7 Å² and 148 atoms; the film is strained by +3.9% and +0.4% in the plane and −1.5% along its normal", "values": {"electron_barrier_eV": 2.58, "hole_barrier_eV": 3.06, "work_of_separation_J_per_m2": 1.01, "shortest_distance_across_A": 2.47, "interface_dipole_eV": -0.13}, "standard_errors": {}, "definitions": {"electron_barrier_eV": "The substrate's conduction edge less the Fermi level.", "hole_barrier_eV": "The Fermi level less the substrate's valence edge.", "work_of_separation_J_per_m2": "The energy to part the interface into two relaxed slabs, with the film still strained.", "shortest_distance_across_A": "The shortest distance between an atom of the substrate and one of the film.", "interface_dipole_eV": "How far joining raises the film's levels against the substrate's, from where a common vacuum level puts them."}, "search": ["the learned potential PET-MAD, with D3's dispersion, relaxed 32 placings, and has a work of separation of 1.16 J/m² for this one", "AlN ends, before relaxing and in one cell of its face, in AlN, AlN at 0.9 Å, AlN at 2.7 Å", "Zr₅Te₄ ends, before relaxing and in one cell of its face, in ZrTe, Te at 0.8 Å, Zr at 2.1 Å, Zr at 2.5 Å"], "other_endings": [], "bonding": "shortest distance across 2.47 Å (Zr–N, the film's atom first); contacts within 1.17 times their covalent radii and 0.7 Å of both atoms' shortest: Zr–N 6.5 per nm² at 2.47–2.87 Å, Zr–Al 8.1 per nm² at 2.80–3.15 Å, Te–Al 3.2 per nm² at 2.95–3.01 Å", "structure": {"cell_A": [[6.203, 4.972, 0.0], [-6.203, 4.972, 0.0], [0.0, 0.0, 44.8]], "symbols": "Al N Al N Al N Al N Al N Al N Al N Al N Al N Al N Al N Al N Al N Al N Al N Al N Al N Al N Al N Al N Al N Al N Al N Al N Al N Al N Al N Al N Al N Al N Al N Al N Al N Al N Al N Al N Al N Al N Al N Al N Al N Al N Al N Al N Al N Al N Al N Al N Al N Al N Al N Al N Al N Al N Al N Al N Te Zr Te Zr Zr Zr Te Zr Te Te Zr Te Zr Zr Zr Te Zr Te Te Zr Te Zr Zr Zr Te Zr Te Te Zr Te Zr Zr Zr Te Zr Te", "substrate_atoms": 112, "positions_from_the_learned_potential_A": [[-0.0, 9.81, 6.75], [-0.0, 8.06, 6.55], [-1.55, 7.48, 7.32], [-1.55, 5.58, 7.38], [4.65, 4.95, 9.23], [-1.55, 8.04, 9.19], [3.1, 2.49, 10.08], [-3.1, 5.56, 10.08], [-0.0, 9.94, 11.87], [-0.0, 8.04, 11.87], [-1.55, 7.45, 12.77], [-1.55, 5.55, 12.77], [4.65, 4.96, 14.56], [-1.55, 8.04, 14.56], [-3.1, 7.45, 15.46], [-3.1, 5.55, 15.46], [-0.0, 9.94, 17.25], [-0.0, 8.04, 17.25], [-1.55, 7.45, 18.14], [-1.55, 5.55, 18.14], [4.65, 4.98, 19.95], [-1.54, 8.05, 19.94], [-3.09, 7.44, 20.79], [-3.08, 5.54, 20.83], [-6.17, 4.97, 22.7], [0.02, 8.03, 22.69], [-1.55, 7.42, 23.45], [-1.55, 5.53, 23.6], [3.1, 4.84, 6.75], [3.1, 3.09, 6.55], [1.55, 2.5, 7.32], [-4.65, 5.58, 7.38], [1.55, 4.95, 9.23], [1.55, 3.06, 9.19], [-0.0, 2.49, 10.08], [-0.0, 0.59, 10.08], [3.1, 4.96, 11.87], [3.1, 3.07, 11.87], [1.55, 2.48, 12.77], [-4.65, 5.55, 12.77], [1.55, 4.96, 14.56], [1.55, 3.07, 14.56], [0.0, 2.48, 15.46], [0.0, 0.58, 15.46], [3.1, 4.96, 17.25], [3.1, 3.07, 17.25], [1.55, 2.48, 18.14], [-4.65, 5.55, 18.14], [1.55, 4.96, 19.92], [1.54, 3.06, 19.96], [-0.0, 2.45, 20.81], [0.03, 0.57, 20.86], [3.08, 4.95, 22.67], [3.13, 3.07, 22.59], [1.58, 2.44, 23.36], [-4.54, 5.58, 23.5], [-3.1, 4.84, 6.75], [-3.1, 3.09, 6.55], [1.55, 7.48, 7.32], [1.55, 5.58, 7.38], [-4.65, 4.95, 9.23], [1.55, 8.04, 9.19], [-0.0, 7.46, 10.08], [-0.0, 5.56, 10.08], [-3.1, 4.96, 11.87], [-3.1, 3.07, 11.87], [1.55, 7.45, 12.77], [1.55, 5.55, 12.77], [-4.65, 4.96, 14.56], [1.55, 8.04, 14.56], [0.0, 7.45, 15.46], [0.0, 5.55, 15.46], [-3.1, 4.96, 17.25], [-3.1, 3.07, 17.25], [1.55, 7.45, 18.14], [1.55, 5.55, 18.14], [-4.64, 4.97, 19.93], [1.55, 8.05, 19.94], [0.0, 7.48, 20.8], [-0.01, 5.58, 20.79], [-3.07, 4.93, 22.6], [-3.12, 3.03, 22.58], [1.57, 7.32, 23.42], [1.45, 5.49, 23.55], [-0.0, 4.84, 6.75], [-0.0, 3.09, 6.55], [-1.55, 2.5, 7.32], [4.65, 5.58, 7.38], [-1.55, 4.95, 9.23], [-1.55, 3.06, 9.19], [-3.1, 2.49, 10.08], [3.1, 5.56, 10.08], [-0.0, 4.96, 11.87], [-0.0, 3.07, 11.87], [-1.55, 2.48, 12.77], [4.65, 5.55, 12.77], [-1.55, 4.96, 14.56], [-1.55, 3.07, 14.56], [3.1, 7.45, 15.46], [3.1, 5.55, 15.46], [-0.0, 4.96, 17.25], [-0.0, 3.07, 17.25], [-1.55, 2.48, 18.14], [4.65, 5.55, 18.14], [-1.55, 4.96, 19.9], [-1.54, 3.06, 19.95], [3.09, 7.42, 20.78], [3.07, 5.54, 20.84], [-0.04, 5.03, 22.54], [-0.03, 3.12, 22.69], [-1.6, 2.34, 23.38], [4.64, 5.53, 23.41], [-2.52, 7.39, 38.25], [0.82, 1.99, 37.84], [4.16, 6.52, 37.45], [2.62, 4.31, 36.2], [-0.45, 3.59, 35.67], [-0.43, 0.37, 35.26], [-1.98, 8.12, 34.01], [1.38, 2.7, 33.33], [-1.52, 2.2, 33.21], [2.17, 3.75, 30.71], [-0.73, 3.26, 30.58], [5.76, 5.28, 30.01], [-2.03, 8.07, 28.67], [1.1, 2.41, 28.26], [4.18, 6.45, 27.92], [2.7, 4.28, 26.46], [-3.31, 6.18, 25.55], [-0.04, 1.19, 25.92], [0.58, 4.91, 38.25], [-2.28, 4.47, 37.84], [1.06, 9.01, 37.45], [-0.48, 6.79, 36.2], [-3.56, 6.07, 35.67], [-3.53, 2.86, 35.26], [1.12, 5.63, 34.01], [-1.72, 5.18, 33.33], [-4.62, 4.69, 33.21], [-0.93, 6.24, 30.71], [-3.83, 5.75, 30.58], [2.6, 7.83, 29.9], [1.07, 5.55, 28.62], [-1.96, 4.86, 28.11], [-5.09, 4.24, 27.76], [-0.46, 6.99, 26.43], [-0.0, 4.24, 25.23], [-3.01, 3.21, 25.8]], "relaxed_positions_A": [[-0.0, 9.81, 6.75], [-0.0, 8.06, 6.55], [-1.55, 7.48, 7.32], [-1.55, 5.58, 7.38], [4.65, 4.95, 9.23], [-1.55, 8.04, 9.19], [3.1, 2.49, 10.08], [-3.1, 5.56, 10.08], [0.0, 9.94, 11.87], [0.0, 8.04, 11.87], [-1.55, 7.45, 12.77], [-1.55, 5.55, 12.77], [4.65, 4.96, 14.56], [-1.55, 8.04, 14.56], [-3.1, 7.45, 15.46], [-3.1, 5.55, 15.46], [0.0, 9.94, 17.25], [0.0, 8.04, 17.25], [-1.55, 7.45, 18.14], [-1.55, 5.55, 18.14], [4.65, 4.98, 19.96], [-1.54, 8.05, 19.93], [-3.08, 7.44, 20.8], [-3.07, 5.55, 20.83], [-6.16, 4.98, 22.72], [0.03, 8.03, 22.71], [-1.56, 7.43, 23.51], [-1.53, 5.53, 23.61], [3.1, 4.84, 6.75], [3.1, 3.09, 6.55], [1.55, 2.5, 7.32], [-4.65, 5.58, 7.38], [1.55, 4.95, 9.23], [1.55, 3.06, 9.19], [-0.0, 2.49, 10.08], [-0.0, 0.59, 10.08], [3.1, 4.96, 11.87], [3.1, 3.07, 11.87], [1.55, 2.48, 12.77], [-4.65, 5.55, 12.77], [1.55, 4.96, 14.56], [1.55, 3.07, 14.56], [0.0, 2.48, 15.46], [0.0, 0.58, 15.46], [3.1, 4.96, 17.25], [3.1, 3.07, 17.25], [1.55, 2.48, 18.14], [-4.65, 5.55, 18.14], [1.55, 4.96, 19.93], [1.55, 3.06, 19.94], [0.0, 2.45, 20.84], [0.03, 0.57, 20.85], [3.09, 4.96, 22.68], [3.14, 3.08, 22.57], [1.59, 2.48, 23.4], [-4.56, 5.61, 23.49], [-3.1, 4.84, 6.75], [-3.1, 3.09, 6.55], [1.55, 7.48, 7.32], [1.55, 5.58, 7.38], [-4.65, 4.95, 9.23], [1.55, 8.04, 9.19], [-0.0, 7.46, 10.08], [-0.0, 5.56, 10.08], [-3.1, 4.96, 11.87], [-3.1, 3.07, 11.87], [1.55, 7.45, 12.77], [1.55, 5.55, 12.77], [-4.65, 4.96, 14.56], [1.55, 8.04, 14.56], [0.0, 7.45, 15.46], [0.0, 5.55, 15.46], [-3.1, 4.96, 17.25], [-3.1, 3.07, 17.25], [1.55, 7.45, 18.14], [1.55, 5.55, 18.14], [-4.64, 4.97, 19.95], [1.55, 8.05, 19.93], [0.01, 7.48, 20.84], [-0.01, 5.58, 20.79], [-3.07, 4.94, 22.65], [-3.11, 3.05, 22.59], [1.59, 7.33, 23.45], [1.47, 5.5, 23.55], [-0.0, 4.84, 6.75], [-0.0, 3.09, 6.55], [-1.55, 2.5, 7.32], [4.65, 5.58, 7.38], [-1.55, 4.95, 9.23], [-1.55, 3.06, 9.19], [-3.1, 2.49, 10.08], [3.1, 5.56, 10.08], [0.0, 4.96, 11.87], [0.0, 3.07, 11.87], [-1.55, 2.48, 12.77], [4.65, 5.55, 12.77], [-1.55, 4.96, 14.56], [-1.55, 3.07, 14.56], [3.1, 7.45, 15.46], [3.1, 5.55, 15.46], [0.0, 4.96, 17.25], [0.0, 3.07, 17.25], [-1.55, 2.48, 18.14], [4.65, 5.55, 18.14], [-1.55, 4.96, 19.92], [-1.54, 3.06, 19.94], [3.1, 7.43, 20.8], [3.08, 5.54, 20.83], [-0.02, 5.03, 22.55], [-0.02, 3.13, 22.66], [-1.57, 2.36, 23.44], [4.65, 5.54, 23.39], [-2.65, 7.44, 38.33], [0.69, 2.03, 37.92], [4.03, 6.56, 37.53], [2.49, 4.35, 36.28], [-0.58, 3.63, 35.75], [-0.56, 0.42, 35.34], [-2.11, 8.16, 34.09], [1.25, 2.74, 33.41], [-1.65, 2.25, 33.29], [2.04, 3.8, 30.79], [-0.86, 3.31, 30.67], [5.62, 5.33, 30.07], [-2.15, 8.14, 28.75], [0.95, 2.47, 28.34], [4.06, 6.51, 27.95], [2.56, 4.3, 26.55], [-3.44, 6.25, 25.65], [-0.14, 1.3, 25.97], [0.46, 4.95, 38.33], [-2.41, 4.52, 37.92], [0.93, 9.05, 37.53], [-0.61, 6.84, 36.28], [-3.68, 6.12, 35.75], [-3.66, 2.9, 35.34], [0.99, 5.68, 34.09], [-1.85, 5.23, 33.41], [-4.75, 4.73, 33.29], [-1.06, 6.29, 30.79], [-3.96, 5.79, 30.67], [2.48, 7.87, 29.96], [0.95, 5.62, 28.66], [-2.08, 4.87, 28.19], [-5.24, 4.24, 27.81], [-0.62, 7.01, 26.54], [-0.17, 4.3, 25.27], [-3.13, 3.29, 25.84]], "largest_force_eV_per_A": 0.064}, "run_times": ["structure search with the learned potential PET-MAD and D3 (148 atoms): 430 s on 16 vCPUs (AMD EPYC).", "r²SCAN+rVV10 potentials and edges of a bulk crystal in our DFT code (4 atoms): 4 s on 16 vCPUs (AMD EPYC).", "HSE06 band edges of a bulk crystal in our DFT code (4 atoms): 8 s on 16 vCPUs (Intel Xeon).", "r²SCAN+rVV10 relaxation of a slab in our DFT code, 3 runs (36 to 148 atoms): 40 to 318 s each on 16 vCPUs (AMD EPYC, Intel Xeon).", "r²SCAN+rVV10 single point of a slab in our DFT code, 3 runs (36 to 148 atoms): 25 to 185 s each on 16 vCPUs (AMD EPYC)."]}